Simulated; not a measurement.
{"property": "segregation of a dopant, solute or vacancy to a planar fault", "host": "InP", "host_structure": "zinc-blende", "fault": "coherent twin boundary on (1 1 1)", "guest": "Sn on a site of P, at a charge of −1", "series": ["Guests on sites of P at the coherent twin boundary on (1 1 1) in zinc-blende InP"], "definition": "A segregation energy is that of the cell with the guest at a site, less that with it at the reference, 8.2 Å from the fault's middle. A negative one means that the fault binds the guest. The twin is a rotated one, which keeps the crystal's polarity. The cell has a uniform background of opposite charge, and no free carriers. The record is for this charge alone, which needn't be the stable one. The fault is polar: in r²SCAN an electron's potential energy steps by +0.015 eV across it, as the height rises towards the cation face. So a negative guest lies 0.015 eV higher anywhere above the fault, until free carriers screen the step. Its energies are shifted to count from the crystal on the other side, with the repeated cell's own field taken out. Every method takes r²SCAN's step, so they agree more than they otherwise would. ", "method": "r²SCAN in VASP 6.6.1, with plane waves and PAW, in a fixed periodic cell of 240 sites, in which the faults lie 17 Å apart and the guest 14.6 Å from its images. The learned potential PET-MAD, which knows no charge, relaxed 20 starts, with the guest or its neighbours pushed off each site. r²SCAN relaxed every atom, from each ideal site, shaken and without symmetry. It took the PAW files P, In and Sn_d, and our own optimiser moved the atoms. Any Bader charges are critic2's, on VASP's grid, and any moments are within the PAW spheres. The plane waves had a cutoff of 350 eV, with Gaussian smearing of 0.01 eV, and energies are taken to zero width. The k-mesh was 2×2×1, shifted off Γ. Each final structure was run with and without spin, unless it had closed shells and a gap of over 0.4 eV, and the lower state kept. HSE06 and PBEsol repeated the main sites as single points on r²SCAN's structures, at 350 and 350 eV. The structures were scaled by 0.998 for PBEsol, which brings the pure host to that functional's own volume. HSE06 began from r²SCAN's spin, at the one k-point (¼, ¼, ¼) and with a coarser grid for the orbitals, and its energies add r²SCAN's change from those to its own mesh and grid. There is no spin–orbit coupling, and no vibration or temperature. Neighbours are listed out to 3.14 Å, or to 1.22 times the nearest one's distance if that is more. The clean fault's and the perfect crystal's values are from smaller cells, with their own meshes and cutoffs. VASP's warning BRMIX is harmless where it comes from starting a charged cell with neutral atoms' densities.", "known_errors": "No segregation energy has been checked against a measurement. Wider or longer cells moved ten guests' energies by 0.003 eV (3%) on average, and at most by 0.019. A search with about three times the starts, and harder shakes, changed one of 32 cases drawn at random by over 0.01 eV: an interstitial H, by 0.08. None of those guests had a lone pair. Any checks and tests that are quoted were made in another program, our DFT code, on like cells. On 33 cases in semiconductors, the two programs' segregation energies differed on average by 0.005 eV (2%) in r²SCAN and 0.004 (2%) in HSE06, and at most by 0.04 of 1.5 eV.", "segregation_energy_on_the_site_nearest_the_fault's_middle_eV": {"r2SCAN": 0.01, "HSE06": 0.012, "PBEsol": 0.011}, "agreement": "A method is within 0.01 of zero, so the sign is unsure. They span 0.002, or 18% of their mean size.", "lowest_site_near_the_fault": {"height_ang": -2.15, "segregation_energy_eV": {"r2SCAN": 0.006, "HSE06": 0.005, "PBEsol": 0.006}}, "sites": [{"height_ang": 1.29, "segregation_energy_eV": {"r2SCAN": 0.01, "HSE06": 0.012, "PBEsol": 0.011}, "r2SCAN": {"without_the_guest": {"stacking": "hexagonal", "neighbours_ang": "3 In at 2.574, 1 In at 2.582"}, "neighbours_ang": "3 In at 2.694, 1 In at 2.706", "move_off_the_site_ang": 0.0, "bader_charge_e": -0.3, "gap_on_a_mesh_that_misses_the_band_edges_eV": 1.27}}, {"height_ang": -2.15, "segregation_energy_eV": {"r2SCAN": 0.006, "HSE06": 0.005, "PBEsol": 0.006}, "r2SCAN": {"without_the_guest": {"stacking": "cubic", "neighbours_ang": "4 In at 2.576"}, "neighbours_ang": "4 In at 2.696", "move_off_the_site_ang": 0.01, "bader_charge_e": -0.3, "gap_on_a_mesh_that_misses_the_band_edges_eV": 1.27}}, {"height_ang": 4.72, "segregation_energy_eV": {"r2SCAN": 0.015}, "r2SCAN": {"without_the_guest": {"stacking": "cubic", "neighbours_ang": "4 In at 2.575"}, "neighbours_ang": "3 In at 2.693, 1 In at 2.698", "move_off_the_site_ang": 0.01, "bader_charge_e": -0.3, "gap_on_a_mesh_that_misses_the_band_edges_eV": 1.28}}, {"height_ang": -5.59, "segregation_energy_eV": {"r2SCAN": 0.0}, "r2SCAN": {"without_the_guest": {"stacking": "cubic", "neighbours_ang": "4 In at 2.575"}, "neighbours_ang": "3 In at 2.693, 1 In at 2.697", "move_off_the_site_ang": 0.0, "bader_charge_e": -0.3, "gap_on_a_mesh_that_misses_the_band_edges_eV": 1.29}}, {"height_ang": 8.15, "role": "the reference", "stands_at_eV": 0.015, "r2SCAN": {"without_the_guest": {"stacking": "cubic", "neighbours_ang": "4 In at 2.575"}, "neighbours_ang": "3 In at 2.694, 1 In at 2.699", "move_off_the_site_ang": 0.0, "bader_charge_e": -0.3, "gap_on_a_mesh_that_misses_the_band_edges_eV": 1.28}}], "clean_fault_r2SCAN": {"energy_mJ_per_m2": 8.3, "expansion_along_the_normal_ang": 0.007, "volume_for_each_site_ang3": 26.29}, "perfect_crystal_r2SCAN": {"space_group": "F-43m (216)", "unstrained_cell_to_which_the_indices_refer": {"a_ang": 5.946, "b_ang": 5.946, "c_ang": 5.946, "alpha": 90.0, "beta": 90.0, "gamma": 90.0}, "bulk_modulus_at_fixed_shape_and_sites_GPa": 70, "unstrained_gap_on_its_own_denser_mesh_eV": 0.94}, "structures_r2SCAN": {"about": "The atoms are those nearest the guest, in Å from it, with z along the fault's normal.", "cell_ang": [[12.614, -7.283, 0.0], [0.0, 14.566, 0.0], [0.0, 0.0, 34.347]], "at_a_height_of_1.29_ang": ["Sn 0.000 0.000 0.000", "In 2.197 1.269 0.904", "In -0.002 -2.538 0.905", "In -2.197 1.268 0.906", "In -0.002 0.001 -2.706", "P 2.116 -3.703 0.005", "P 2.149 3.686 0.005", "P 4.266 0.019 0.005", "P -4.266 0.020 0.005", "P -2.150 3.685 0.005", "P -2.118 -3.705 0.005", "P 2.144 1.238 3.490", "P -0.001 -2.476 3.490", "P -2.146 1.239 3.491", "P 2.125 1.227 -3.516", "P -0.001 -2.455 -3.516", "P -2.127 1.228 -3.517"], "at_the_reference": ["Sn 0.000 0.000 0.000", "In 2.199 1.270 0.899", "In -0.003 -2.539 0.902", "In -2.200 1.268 0.900", "In -0.002 0.001 -2.699", "P 2.121 -3.699 0.006", "P 2.141 3.690 0.006", "P 4.266 0.012 0.006", "P -2.144 3.688 0.006", "P -2.125 -3.700 0.006", "P -4.267 0.011 0.005", "P 2.128 -1.228 -3.498", "P -0.001 2.458 -3.498", "P 2.143 1.238 3.488", "P -2.130 -1.229 -3.499", "P -0.002 -2.477 3.489", "P -2.147 1.238 3.489"]}, "run_times": ["r²SCAN relaxation of the perfect crystal, in VASP (2 atoms): 128 s on 16 vCPUs (AMD EPYC).", "r²SCAN relaxation of a fault, with single points of it and of the perfect crystal, in VASP, 2 runs (20 to 40 atoms): 197 to 671 s each on 32 vCPUs (AMD EPYC).", "a search of a guest's sites and forms on the learned potential PET-MAD (240 atoms): 145 s on 16 vCPUs (AMD EPYC).", "r²SCAN runs of the wide cell without a guest, in VASP, 2 runs (240 atoms): 939 to 3,933 s each on 32 vCPUs (AMD EPYC).", "r²SCAN relaxation and single point of a guest at one site, in VASP, 5 runs (240 atoms): 2,272 to 11,923 s each on 32 vCPUs (AMD EPYC, Intel Xeon).", "HSE06 single points on r²SCAN's structures, in VASP, 3 runs (240 atoms): 5,632 to 13,013 s each on 32 vCPUs (AMD EPYC).", "PBEsol search for the perfect crystal's volume, in VASP (2 atoms): 20 s on 16 vCPUs (AMD EPYC).", "PBEsol single points on r²SCAN's structures, in VASP, 3 runs (240 atoms): 432 to 627 s each on 32 vCPUs (AMD EPYC, Intel Xeon)."]}